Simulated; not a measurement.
{"material": "F-43m AlP(110) on R-3c AlF₃(10-14)", "family": "junctions of semiconductors and insulators", "design": {"substrate": "AlF3", "film": "AlP", "fit": 1}, "method": "One abrupt interface between two stoichiometric slabs in vacuum, at 0 K, with the film strained to the substrate. Indices are on the axes of each space group's standard setting. Each crystal was relaxed beforehand in r²SCAN+rVV10 in VASP. The learned potential PET-MAD ranked its faces and endings, and with D3 chose the arrangement, and but for magnetic metals and some other magnets set the film's thinning and inner displacements and each slab's far face, which DFT holds as they are. r²SCAN+rVV10 in our DFT code (PAW, 480 eV, dipole correction) relaxed up to 6 Å on each side of the interface, and the same atoms of each slab alone, for up to three pairs of endings. The values are those of the pair with the highest work of separation less the cost of its two cuts, which is the potential's less what the bare slabs gain in DFT. Band edges are those of the unstrained bulk crystals in HSE06, plus any spin–orbit shift from r²SCAN in VASP, lined up by the atoms' potentials in each slab's middle, and followed to the interface along any field there.", "check_against_measurements": {"summary": "The valence offsets were compared with published measurements on 103 pairs, whatever face was measured, and the conduction offsets on 40, many of them derived from measured gaps. They were 0.91 and 0.93 eV off (root mean square). Half of the valence offsets were within 0.38 eV, but 19 missed by over 1 eV, and the worst by 3.9 eV. Sorted afterwards, those with a face that is said to be made neutral by a partly filled plane, or with a warning of a field, did no better than predicting no change, and those with a gap of over 6 eV were about 1.2 eV off. The work and the dipole are unchecked. About a fifth of the library was added after this comparison: most of its magnets, ordered alloys and semimetals, every crystal of over 24 atoms, and those with Pr, Nd or a noble gas.", "properties": {"valence offset": {"bar": "missed, with a mean error in a change of 0.92 eV, against a bar of 0.35 and 1.76 for predicting no change", "least_change_taken_as_resolved": "0.95 eV"}, "conduction offset": {"bar": "missed, with a mean error in a change of 0.70 eV, against a bar of 0.35 and 1.42 for predicting no change", "least_change_taken_as_resolved": "0.95 eV"}}}, "known_limit": "Our DFT code often warns that a k-mesh, which is shifted off Γ, lacks the crystal's symmetry. For 107 bulk crystals with that warning, the HSE06 gaps were within 0.1 eV of VASP's. Its effect on the slabs is untested.", "warnings": ["Nothing tests how far the two crystals would react in time, or whether this interface could be grown. Other faces, endings or oxygen contents can give very different values."], "caution": "Some of these results are doubtful; see the notes after them.", "substrate": {"formula": "AlF3", "space_group": "R-3c", "lattice_lengths_A": [4.795, 4.795, 12.48], "face": "(10-14)", "cells_in_the_ending": 1, "outer_planes_before_relaxing": "F₂, Al₂F₂ at 1.0 Å, F₂ at 2.0 Å, F₂ at 2.5 Å", "on_the_relaxed_bare_face": "each element's outermost atom lies at a depth of 0.0 Å for F and 1.5 Å for Al", "hse06_gap_eV": 10.75, "r2scan_rvv10_gap_without_spin_orbit_coupling_eV": 9.22, "spin_orbit_coupling_included": false, "bare_ionisation_energy_eV": 14.02, "bare_electron_affinity_eV": 3.27}, "film": {"formula": "AlP", "space_group": "F-43m", "lattice_lengths_A": [5.464, 5.464, 5.464], "face": "(110)", "cells_in_the_ending": 1, "outer_planes_before_relaxing": "AlP, AlP at 1.9 Å", "on_the_relaxed_bare_face": "each element's outermost atom lies at a depth of 0.0 Å for P and 0.6 Å for Al", "note": "The lattice lengths are the unstrained crystal's, and the bare levels the strained film's.", "hse06_gap_eV": 2.27, "r2scan_rvv10_gap_without_spin_orbit_coupling_eV": 1.86, "spin_orbit_coupling_included": false, "bare_ionisation_energy_eV": 6.42, "bare_electron_affinity_eV": 4.15}, "fit": "3 cells of AlP(110) on 2 of AlF₃(10-14), with [1-1-2] along [20-2-1], in 66.4 Å² and 188 atoms; the film is strained by +3.5% and +1.3% in the plane and −1.2% along its normal", "values": {"valence_offset_eV": 6.2, "conduction_offset_eV": -2.28, "work_of_separation_J_per_m2": 1.03, "shortest_distance_across_A": 1.8, "interface_dipole_eV": -1.4, "alignment": "straddling (type I), with the lower conduction edge in AlP and the higher valence edge in AlP"}, "standard_errors": {}, "definitions": {"valence_offset_eV": "The film's valence edge less the substrate's.", "conduction_offset_eV": "The film's conduction edge less the substrate's.", "work_of_separation_J_per_m2": "The energy to part the interface into two relaxed slabs, with the film still strained.", "shortest_distance_across_A": "The shortest distance between an atom of the substrate and one of the film.", "interface_dipole_eV": "How far joining raises the film's levels against the substrate's, from where a common vacuum level puts them."}, "search": ["the learned potential PET-MAD, with D3's dispersion, relaxed 64 placings of 3 pairs of endings, and has a work of separation of 1.06 J/m² for this one", "AlF₃ ends, before relaxing and in one cell of its face, in F₂, Al₂F₂ at 1.0 Å, F₂ at 2.0 Å, F₂ at 2.5 Å", "AlP ends, before relaxing and in one cell of its face, in AlP, AlP at 1.9 Å"], "other_endings": ["in the same DFT with AlF₃ ending in F, F at 0.5 Å, Al₂F₂ at 1.5 Å, F₂ at 2.5 Å (the cut goes through a plane of F₂, and leaves it partly filled, with F), which ranks 0.05 J/m² behind: valence offset +6.55 eV, conduction offset −1.93 eV, dipole −1.10 eV and work of separation 0.99 J/m², with a bare ionisation energy of 14.07 eV for AlF₃ and Al–F nearest across (its joined cell's furthest atom, of F, moved 2.55 Å; less sure, for a rearranged joined cell and a rearranged bare slab)", "in the same DFT with AlF₃ ending in F₂, Al₂F₂ at 1.5 Å, F₂ at 2.5 Å, F₂ at 3.0 Å, which ranks 0.21 J/m² behind: valence offset +6.29 eV, conduction offset −2.19 eV, dipole −1.32 eV and work of separation 0.81 J/m², with a bare ionisation energy of 14.02 eV for AlF₃ and Al–F nearest across (its joined cell's furthest atom, of F, moved 1.12 Å; less sure, for a rearranged bare slab)"], "bonding": "shortest distance across 1.80 Å (Al–F, the film's atom first); contacts within 1.17 times their covalent radii and 0.7 Å of both atoms' shortest: Al–F 4.5 per nm² at 1.80–1.90 Å, P–Al 3.0 per nm² at 2.52–2.53 Å", "structure": {"cell_A": [[0.0, 6.925, 0.0], [-9.59, 0.0, 0.0], [0.0, 0.0, 51.84]], "symbols": "F F Al Al F F F F F F Al Al F F F F F F Al Al F F F F F F Al Al F F F F F F Al Al F F F F F F Al Al F F F F F F Al Al F F F F F F Al Al F F F F F F Al Al F F F F F F Al Al F F F F F F Al Al F F F F F F Al Al F F F F F F Al Al F F F F F F Al Al F F F F F F Al Al F F F F F F Al Al F F F F Al P Al P Al P Al P Al P Al P Al P Al P Al P Al P Al P Al P Al P Al P Al P Al P Al P Al P Al P Al P Al P Al P Al P Al P Al P Al P Al P Al P Al P Al P", "substrate_atoms": 128, "positions_from_the_learned_potential_A": [[-1.68, 4.71, 6.57], [-3.16, 1.26, 6.59], [-2.44, 1.04, 8.06], [-2.36, 4.5, 8.05], [-1.9, 2.76, 8.16], [-2.89, 6.22, 8.16], [-3.87, 4.08, 8.92], [-0.92, 0.62, 8.92], [-3.39, 1.33, 9.53], [-1.4, 4.8, 9.52], [-9.57, 4.33, 10.48], [-0.02, 0.87, 10.48], [-4.29, 6.07, 10.5], [-0.5, 2.61, 10.51], [-1.47, 0.45, 11.45], [-3.32, 3.91, 11.45], [-0.93, 4.59, 12.0], [-3.86, 1.13, 12.0], [-2.4, 0.71, 12.98], [-2.4, 4.18, 12.98], [-1.91, 2.44, 12.98], [-2.88, 5.91, 12.98], [-3.84, 3.77, 13.97], [-0.96, 0.31, 13.97], [-3.35, 0.98, 14.48], [-1.44, 4.44, 14.48], [0.0, 4.03, 15.47], [-0.0, 0.57, 15.47], [-4.31, 5.76, 15.47], [-0.48, 2.3, 15.47], [-1.44, 0.16, 16.47], [-3.35, 3.63, 16.47], [-0.96, 4.3, 16.97], [-3.84, 0.83, 16.97], [-2.4, 0.43, 17.97], [-2.4, 3.89, 17.97], [-1.91, 2.16, 17.97], [-2.88, 5.62, 17.97], [-3.84, 3.48, 18.96], [-0.96, 0.02, 18.96], [-3.35, 0.69, 19.47], [-1.44, 4.15, 19.47], [0.0, 3.75, 20.46], [-0.0, 0.29, 20.46], [-4.31, 5.48, 20.46], [-0.48, 2.02, 20.46], [-1.45, 6.79, 21.5], [-3.35, 3.33, 21.48], [-0.92, 4.01, 22.0], [-3.87, 0.55, 22.0], [-2.45, 0.13, 22.99], [-2.36, 3.58, 22.96], [-1.88, 1.86, 22.99], [-2.87, 5.3, 22.99], [-3.77, 2.96, 23.95], [-0.97, 6.79, 24.0], [-3.36, 0.24, 24.58], [-1.47, 3.89, 24.54], [-9.56, 3.71, 25.54], [-4.91, 6.58, 25.49], [-4.23, 4.88, 25.34], [-0.23, 1.93, 25.58], [-1.02, 0.03, 26.71], [-4.55, 3.04, 27.0], [-6.47, 4.71, 6.57], [-7.95, 1.26, 6.59], [-7.24, 1.04, 8.06], [-7.15, 4.5, 8.05], [-6.69, 2.76, 8.16], [-7.68, 6.22, 8.16], [-8.67, 4.08, 8.92], [-5.72, 0.62, 8.92], [-8.19, 1.33, 9.53], [-6.2, 4.8, 9.52], [-4.77, 4.33, 10.48], [-4.82, 0.87, 10.48], [-9.09, 6.07, 10.5], [-5.3, 2.61, 10.51], [-6.27, 0.45, 11.45], [-8.12, 3.91, 11.45], [-5.73, 4.59, 12.0], [-8.66, 1.13, 12.0], [-7.19, 0.71, 12.98], [-7.19, 4.18, 12.98], [-6.71, 2.44, 12.98], [-7.68, 5.91, 12.98], [-8.63, 3.77, 13.97], [-5.75, 0.31, 13.97], [-8.15, 0.98, 14.48], [-6.24, 4.44, 14.48], [-4.8, 4.03, 15.47], [-4.8, 0.57, 15.47], [-9.11, 5.76, 15.47], [-5.28, 2.3, 15.47], [-6.24, 0.16, 16.47], [-8.15, 3.63, 16.47], [-5.75, 4.3, 16.97], [-8.63, 0.83, 16.97], [-7.19, 0.43, 17.97], [-7.19, 3.89, 17.97], [-6.71, 2.16, 17.97], [-7.68, 5.62, 17.97], [-8.63, 3.48, 18.96], [-5.75, 0.02, 18.96], [-8.15, 0.69, 19.47], [-6.24, 4.15, 19.47], [-4.8, 3.75, 20.46], [-4.8, 0.29, 20.46], [-9.11, 5.48, 20.46], [-5.28, 2.02, 20.46], [-6.26, 6.79, 21.4], [-8.15, 3.33, 21.45], [-5.74, 4.02, 21.99], [-8.64, 0.54, 21.99], [-7.14, 0.13, 22.92], [-7.22, 3.61, 22.93], [-6.69, 1.88, 22.92], [-7.69, 5.35, 22.98], [-8.65, 3.32, 23.99], [-5.66, 6.55, 23.8], [-8.04, 0.53, 24.46], [-6.27, 3.75, 24.47], [-4.85, 3.22, 25.28], [-9.5, 0.23, 25.35], [-9.17, 5.45, 25.43], [-5.33, 1.5, 25.39], [-6.39, 6.03, 26.14], [-7.95, 3.76, 26.42], [-8.29, 0.23, 44.69], [-7.33, 5.11, 45.27], [-8.06, 4.03, 43.3], [-7.26, 1.74, 43.23], [-8.06, 0.55, 41.3], [-7.27, 5.18, 41.33], [-8.06, 4.03, 39.42], [-7.25, 1.74, 39.42], [-8.06, 0.56, 37.51], [-7.25, 5.2, 37.51], [-8.06, 4.03, 35.6], [-7.25, 1.74, 35.6], [-8.06, 0.56, 33.69], [-7.25, 5.2, 33.69], [-8.04, 3.99, 31.78], [-7.26, 1.71, 31.81], [-8.05, 0.47, 29.92], [-7.25, 5.13, 29.84], [-8.17, 3.66, 28.22], [-7.36, 1.51, 28.02], [-1.9, 2.54, 44.69], [-0.93, 0.49, 45.27], [-1.67, 6.33, 43.3], [-0.86, 4.05, 43.23], [-1.67, 2.86, 41.3], [-0.88, 0.57, 41.33], [-1.66, 6.33, 39.42], [-0.86, 4.05, 39.42], [-1.66, 2.87, 37.51], [-0.86, 0.59, 37.51], [-1.66, 6.33, 35.6], [-0.86, 4.05, 35.6], [-1.66, 2.87, 33.69], [-0.86, 0.59, 33.69], [-1.69, 6.31, 31.8], [-0.86, 4.03, 31.74], [-1.7, 2.82, 29.82], [-0.86, 0.57, 29.94], [-1.72, 6.22, 28.19], [-0.92, 4.0, 27.9], [-5.09, 4.85, 44.69], [-4.13, 2.8, 45.27], [-4.86, 1.72, 43.3], [-4.06, 6.36, 43.23], [-4.87, 5.17, 41.3], [-4.07, 2.88, 41.33], [-4.86, 1.72, 39.42], [-4.06, 6.36, 39.42], [-4.86, 5.18, 37.51], [-4.06, 2.9, 37.51], [-4.86, 1.72, 35.6], [-4.06, 6.36, 35.6], [-4.86, 5.18, 33.69], [-4.06, 2.9, 33.69], [-4.87, 1.73, 31.81], [-4.08, 6.38, 31.75], [-4.87, 5.27, 29.76], [-4.07, 3.0, 29.98], [-5.06, 1.76, 28.28], [-4.03, 6.58, 27.88]], "relaxed_positions_A": [[-1.68, 4.71, 6.57], [-3.16, 1.26, 6.59], [-2.44, 1.04, 8.06], [-2.36, 4.5, 8.05], [-1.9, 2.76, 8.16], [-2.89, 6.22, 8.16], [-3.87, 4.08, 8.92], [-0.92, 0.62, 8.92], [-3.39, 1.33, 9.53], [-1.4, 4.8, 9.52], [-9.57, 4.33, 10.48], [-0.02, 0.87, 10.48], [-4.29, 6.07, 10.5], [-0.5, 2.61, 10.51], [-1.47, 0.45, 11.45], [-3.32, 3.91, 11.45], [-0.93, 4.59, 12.0], [-3.86, 1.13, 12.0], [-2.4, 0.71, 12.98], [-2.4, 4.18, 12.98], [-1.91, 2.44, 12.98], [-2.88, 5.91, 12.98], [-3.84, 3.77, 13.97], [-0.96, 0.31, 13.97], [-3.35, 0.98, 14.48], [-1.44, 4.44, 14.48], [0.0, 4.03, 15.47], [0.0, 0.57, 15.47], [-4.31, 5.76, 15.47], [-0.48, 2.3, 15.47], [-1.44, 0.16, 16.47], [-3.35, 3.63, 16.47], [-0.96, 4.3, 16.97], [-3.84, 0.83, 16.97], [-2.4, 0.43, 17.97], [-2.4, 3.89, 17.97], [-1.91, 2.16, 17.97], [-2.88, 5.62, 17.97], [-3.84, 3.48, 18.96], [-0.96, 0.02, 18.96], [-3.35, 0.69, 19.47], [-1.44, 4.15, 19.47], [0.0, 3.75, 20.46], [0.0, 0.29, 20.46], [-4.31, 5.48, 20.46], [-0.48, 2.02, 20.46], [-1.44, 6.79, 21.49], [-3.35, 3.34, 21.48], [-0.93, 4.02, 21.98], [-3.85, 0.55, 21.98], [-2.44, 0.13, 23.0], [-2.36, 3.59, 22.97], [-1.89, 1.86, 22.96], [-2.86, 5.3, 22.98], [-3.76, 2.97, 23.95], [-0.96, 6.83, 23.99], [-3.36, 0.24, 24.56], [-1.45, 3.9, 24.51], [-9.56, 3.71, 25.54], [-4.92, 6.58, 25.5], [-4.24, 4.89, 25.3], [-0.21, 1.94, 25.55], [-1.01, 0.04, 26.7], [-4.58, 3.05, 26.99], [-6.47, 4.71, 6.57], [-7.95, 1.26, 6.59], [-7.24, 1.04, 8.06], [-7.15, 4.5, 8.05], [-6.69, 2.76, 8.16], [-7.68, 6.22, 8.16], [-8.67, 4.08, 8.92], [-5.72, 0.62, 8.92], [-8.19, 1.33, 9.53], [-6.2, 4.8, 9.52], [-4.77, 4.33, 10.48], [-4.82, 0.87, 10.48], [-9.09, 6.07, 10.5], [-5.3, 2.61, 10.51], [-6.27, 0.45, 11.45], [-8.12, 3.91, 11.45], [-5.73, 4.59, 12.0], [-8.66, 1.13, 12.0], [-7.19, 0.71, 12.98], [-7.19, 4.18, 12.98], [-6.71, 2.44, 12.98], [-7.68, 5.91, 12.98], [-8.63, 3.77, 13.97], [-5.75, 0.31, 13.97], [-8.15, 0.98, 14.48], [-6.24, 4.44, 14.48], [-4.8, 4.03, 15.47], [-4.8, 0.57, 15.47], [-9.11, 5.76, 15.47], [-5.28, 2.3, 15.47], [-6.24, 0.16, 16.47], [-8.15, 3.63, 16.47], [-5.75, 4.3, 16.97], [-8.63, 0.83, 16.97], [-7.19, 0.43, 17.97], [-7.19, 3.89, 17.97], [-6.71, 2.16, 17.97], [-7.68, 5.62, 17.97], [-8.63, 3.48, 18.96], [-5.75, 0.02, 18.96], [-8.15, 0.69, 19.47], [-6.24, 4.15, 19.47], [-4.8, 3.75, 20.46], [-4.8, 0.29, 20.46], [-9.11, 5.48, 20.46], [-5.28, 2.02, 20.46], [-6.26, 6.8, 21.39], [-8.15, 3.34, 21.44], [-5.75, 4.03, 21.97], [-8.62, 0.55, 21.96], [-7.13, 0.14, 22.93], [-7.23, 3.61, 22.94], [-6.69, 1.89, 22.89], [-7.68, 5.35, 22.94], [-8.66, 3.33, 23.96], [-5.65, 6.56, 23.79], [-8.04, 0.53, 24.44], [-6.26, 3.75, 24.44], [-4.85, 3.22, 25.28], [-9.49, 0.23, 25.36], [-9.18, 5.45, 25.38], [-5.32, 1.51, 25.35], [-6.42, 6.03, 26.07], [-7.95, 3.76, 26.4], [-8.31, 0.21, 44.7], [-7.35, 5.09, 45.28], [-8.08, 4.01, 43.31], [-7.28, 1.72, 43.24], [-8.08, 0.53, 41.31], [-7.29, 5.16, 41.34], [-8.08, 4.0, 39.42], [-7.27, 1.72, 39.42], [-8.08, 0.54, 37.52], [-7.27, 5.18, 37.52], [-8.08, 4.0, 35.61], [-7.27, 1.72, 35.61], [-8.08, 0.54, 33.7], [-7.27, 5.18, 33.7], [-8.06, 3.99, 31.79], [-7.28, 1.7, 31.81], [-8.06, 0.47, 29.92], [-7.26, 5.13, 29.83], [-8.18, 3.65, 28.21], [-7.37, 1.47, 27.98], [-1.92, 2.52, 44.7], [-0.95, 0.47, 45.28], [-1.69, 6.31, 43.31], [-0.88, 4.03, 43.24], [-1.69, 2.84, 41.31], [-0.9, 0.55, 41.34], [-1.68, 6.31, 39.42], [-0.88, 4.03, 39.42], [-1.68, 2.85, 37.52], [-0.88, 0.57, 37.52], [-1.68, 6.31, 35.61], [-0.88, 4.03, 35.61], [-1.68, 2.85, 33.7], [-0.88, 0.57, 33.7], [-1.7, 6.3, 31.81], [-0.88, 4.01, 31.75], [-1.7, 2.82, 29.82], [-0.86, 0.57, 29.94], [-1.72, 6.23, 28.17], [-0.94, 3.99, 27.86], [-5.11, 4.83, 44.7], [-4.15, 2.78, 45.28], [-4.88, 1.7, 43.31], [-4.08, 6.34, 43.24], [-4.89, 5.15, 41.31], [-4.09, 2.86, 41.34], [-4.88, 1.7, 39.42], [-4.08, 6.34, 39.42], [-4.88, 5.16, 37.52], [-4.08, 2.88, 37.52], [-4.88, 1.7, 35.61], [-4.08, 6.34, 35.61], [-4.88, 5.16, 33.7], [-4.08, 2.88, 33.7], [-4.89, 1.72, 31.82], [-4.1, 6.36, 31.75], [-4.88, 5.28, 29.76], [-4.08, 3.01, 29.98], [-5.07, 1.76, 28.29], [-4.03, 6.6, 27.86]], "largest_force_eV_per_A": 0.119}, "notes_on_the_results": {"warnings": ["The joined cell has rearranged, moving an atom of F in AlF₃ by 1.3 Å, and another search could end elsewhere."]}, "run_times": ["structure search with the learned potential PET-MAD and D3 (188 atoms): 1,404 s on 16 vCPUs (AMD EPYC).", "r²SCAN+rVV10 potentials and edges of a bulk crystal in our DFT code, 2 runs (2 to 8 atoms): 9 to 12 s each on 16 vCPUs (AMD EPYC).", "HSE06 band edges of a bulk crystal in our DFT code, 2 runs (2 to 8 atoms): 4 to 10 s each on 16 vCPUs (AMD EPYC, Intel Xeon).", "r²SCAN+rVV10 relaxation of a slab in our DFT code, 7 runs (60 to 188 atoms): 20 to 568 s each on 16 vCPUs (AMD EPYC).", "r²SCAN+rVV10 single point of a slab in our DFT code, 7 runs (60 to 188 atoms): 19 to 202 s each on 16 vCPUs (AMD EPYC, Intel Xeon)."]}